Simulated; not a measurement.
{"material": "amorphous Al₅₄Si₄₆ oxynitride with 36% N", "family": "silicate, aluminate and oxynitride glasses", "design": {"Al": 54, "Mg": 0, "Sr": 0, "La": 0, "Y": 0, "Sc": 0, "Ta": 0, "Ti": 0, "nitrogen": 36}, "nominal_atomic_percent": {"Al": 21.9, "Si": 18.65, "O": 38.05, "N": 21.4}, "method": "One small cell of this glass, which a learned potential quenched from the melt. r²SCAN in the DFT code relaxed the atoms without spin, in a cell whose volume the potential had set, and HSE06 was run on the result. A gap lies between a cell's highest filled and lowest empty levels at Γ, so tail and defect states count. The formation energy is from the elements' crystals and O₂ and N₂ molecules, with no correction. The quench is many orders of magnitude faster than any real melt's, and the glass has no hydrogen or pores, so a deposited film may be denser or lighter. This composition may crystallise, unmix or lose nitrogen when it is really melted.", "check_against_measurements": "None of these values has been checked against measurements.", "atoms_in_the_cell": {"Al": 17, "N": 17, "O": 30, "Si": 15}, "shows_crystalline_order": false, "formation_energy_ev_per_atom": -2.254, "r2scan_gap_ev": 3.692, "hse06_gap_ev": 4.635, "relaxation": {"converged": true, "steps": 5, "energy_change_ev": -0.085, "largest_force_left_ev_per_angstrom": 0.049}, "structure_from_the_learned_potential": {"cubic_cell_side_angstrom": 9.796, "positions_angstrom": {"Al": [[6.682, 8.475, 3.162], [4.367, 3.232, 1.47], [6.41, 1.741, 6.804], [5.915, 3.007, 9.12], [2.906, 8.812, 2.899], [3.711, 3.845, 3.781], [0.999, 2.377, 7.21], [0.09, 9.512, 1.439], [8.526, 5.088, 0.141], [7.51, 7.621, 0.8], [2.581, 1.417, 2.137], [5.097, 8.365, 5.727], [1.555, 4.503, 1.393], [3.993, 0.693, 7.319], [4.924, 0.877, 3.983], [0.485, 0.3, 4.472], [5.213, 0.327, 0.983]], "N": [[8.292, 8.65, 2.151], [3.821, 3.981, 5.478], [1.26, 7.041, 7.684], [8.626, 0.963, 3.911], [7.41, 5.632, 3.696], [2.563, 6.484, 5.38], [1.362, 0.208, 2.811], [3.979, 5.161, 7.591], [9.562, 4.874, 1.685], [6.109, 8.186, 7.436], [5.241, 6.472, 5.343], [6.188, 0.419, 2.693], [3.923, 2.179, 3.166], [2.3, 5.373, 9.743], [4.951, 2.526, 7.635], [8.683, 1.212, 1.048], [8.382, 7.05, 9.087]], "O": [[5.312, 0.626, 5.843], [9.198, 3.678, 4.115], [4.455, 7.046, 9.449], [8.909, 8.708, 7.398], [3.457, 8.707, 6.713], [2.671, 1.821, 7.06], [7.154, 1.447, 8.409], [1.792, 3.993, 7.342], [0.663, 8.806, 9.764], [7.493, 2.604, 5.814], [5.384, 2.041, 0.697], [6.876, 8.18, 4.844], [7.838, 6.361, 6.433], [4.838, 4.344, 0.086], [7.035, 5.832, 1.053], [9.68, 4.839, 8.649], [7.625, 3.501, 9.572], [4.153, 9.06, 4.151], [6.204, 8.742, 0.316], [3.592, 9.791, 1.574], [2.29, 7.246, 2.726], [0.335, 1.815, 5.662], [5.643, 7.245, 2.492], [4.411, 9.758, 8.887], [1.149, 8.84, 5.456], [9.774, 2.005, 8.516], [2.314, 4.771, 3.12], [0.237, 6.13, 4.061], [5.025, 4.55, 2.636], [2.512, 2.936, 1.201]], "Si": [[1.347, 5.357, 8.303], [3.97, 5.619, 5.949], [6.896, 6.489, 5.114], [3.596, 3.456, 7.062], [6.19, 5.724, 2.48], [0.055, 7.945, 8.553], [3.896, 5.544, 9.212], [1.838, 6.217, 3.859], [5.217, 8.325, 8.824], [9.042, 5.07, 3.291], [7.876, 0.652, 2.429], [8.418, 1.982, 9.356], [2.055, 7.829, 6.326], [7.686, 7.591, 7.529], [8.737, 2.343, 4.853]]}}, "structure_relaxed_by_dft": {"cubic_cell_side_angstrom": 9.796, "positions_angstrom": {"Al": [[6.719, 8.462, 3.166], [4.368, 3.229, 1.46], [6.385, 1.771, 6.807], [5.925, 2.986, 9.122], [2.898, 8.79, 2.891], [3.716, 3.842, 3.79], [0.99, 2.382, 7.183], [0.108, 9.509, 1.432], [8.537, 5.092, 0.155], [7.525, 7.624, 0.783], [2.58, 1.426, 2.156], [5.104, 8.367, 5.729], [1.546, 4.515, 1.392], [3.972, 0.691, 7.326], [4.917, 0.861, 3.983], [0.473, 0.287, 4.464], [5.214, 0.309, 0.99]], "N": [[8.301, 8.65, 2.133], [3.86, 3.988, 5.48], [1.252, 7.027, 7.685], [8.621, 0.947, 3.887], [7.411, 5.644, 3.699], [2.587, 6.494, 5.377], [1.369, 0.203, 2.811], [3.963, 5.167, 7.594], [9.561, 4.895, 1.7], [6.121, 8.18, 7.439], [5.253, 6.488, 5.36], [6.191, 0.401, 2.695], [3.932, 2.182, 3.165], [2.309, 5.362, 9.746], [4.918, 2.528, 7.656], [8.684, 1.216, 1.024], [8.409, 7.039, 9.085]], "O": [[5.307, 0.629, 5.853], [9.179, 3.66, 4.086], [4.457, 7.051, 9.439], [8.917, 8.716, 7.408], [3.46, 8.697, 6.735], [2.66, 1.817, 7.009], [7.147, 1.478, 8.4], [1.799, 3.994, 7.332], [0.671, 8.826, 9.745], [7.459, 2.6, 5.777], [5.384, 2.028, 0.701], [6.897, 8.189, 4.855], [7.868, 6.371, 6.426], [4.848, 4.343, 0.087], [7.031, 5.846, 1.066], [9.703, 4.814, 8.679], [7.63, 3.511, 9.565], [4.131, 9.055, 4.158], [6.212, 8.739, 0.305], [3.586, 9.794, 1.58], [2.219, 7.248, 2.739], [0.316, 1.817, 5.641], [5.626, 7.262, 2.514], [4.411, 9.759, 8.891], [1.162, 8.85, 5.473], [9.777, 2.002, 8.496], [2.305, 4.763, 3.141], [0.229, 6.108, 4.11], [5.023, 4.561, 2.632], [2.507, 2.937, 1.198]], "Si": [[1.356, 5.35, 8.314], [3.989, 5.619, 5.954], [6.907, 6.499, 5.124], [3.57, 3.463, 7.054], [6.184, 5.747, 2.49], [0.06, 7.947, 8.554], [3.901, 5.546, 9.211], [1.825, 6.206, 3.884], [5.219, 8.331, 8.82], [9.038, 5.078, 3.304], [7.873, 0.637, 2.4], [8.425, 1.996, 9.342], [2.052, 7.814, 6.337], [7.7, 7.587, 7.531], [8.719, 2.329, 4.831]]}}, "run_times": ["a learned potential's quench at 7 K/ps in LAMMPS, 4 melts to a run, 4 runs (402 atoms): 4,252 to 4,402 s each on 4 vCPUs (AMD EPYC).", "a learned potential's quench of 6 small cells in LAMMPS (79 atoms): 249 s on 4 vCPUs (AMD EPYC).", "r²SCAN relaxation, 6 runs (79 to 81 atoms): 17 to 72 s each on 16 vCPUs (AMD EPYC, Intel Xeon).", "r²SCAN single point, 6 runs (79 to 81 atoms): 5 to 10 s each on 16 vCPUs (AMD EPYC).", "HSE06 single point, 6 runs (79 to 81 atoms): 10 to 32 s each on 16 vCPUs (AMD EPYC, Intel Xeon)."]}